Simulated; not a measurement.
{"series": "Selective deposition: each precursor on a layer of SiMe₃(NMe₂) [(dimethylamino)trimethylsilane] on bare Rh(111)", "what_changes": "the precursor", "about": "These values are gathered from the members' own records, and the series may have further members that aren't given here. A pair of members is compared in the methods that have both. The methods disagree on it if two put it in opposite orders, each by more than any stated margin, and it's otherwise too close to tell if one is within that margin. Signs are counted likewise. A percentage is null where the mean size is within the margin. Agreement between methods doesn't show that they're right.", "quantities": [{"quantity": "the whole precursor's adsorption energy on the full layer, in eV", "methods_and_checks": ["Plane-wave PAW DFT on slabs in the DFT code. Learned potentials proposed the structures, r²SCAN+rVV10 converged them, and any other method is a single point on those. Energies have no zero-point terms. Each member has the fastest of its searched reactions, by transition-state theory at 250 °C and 10 Pa, so the sort can change along the series. A product can fall back until its by-product leaves, or until a further step uses it up, which is assumed to take a second. An H atom that splits off an arriving molecule on a metal is assumed not to return. The layer is one packing in a small periodic cell, on an ideal slab, and a missing molecule repeats in every cell. A real layer has a range of gaps, and boundaries and dirt, and can spread aside to make room. A co-reactant can also change it, as by hydrolysing a silane's remaining ligands. So these numbers don't say whether a real film grows. No barrier in a layer has been checked against a measurement. Forty cases on layers were searched again, from another seed and with twice the effort. In r²SCAN+rVV10, 76 bound states moved by 0.06 eV on average (5% of the binding), and three were lower by 0.2 to 0.9 eV. 126 reactions' tops moved by 0.15 eV (13% of their mean distance from the gas's level): 12 were lower by 0.2 to 1.3 eV, and 14 higher by 0.2 to 1.0. So the fastest rate at 250 °C moved over a hundredfold on 17 of 75 faces. Both searches share their potentials and their rules for sites, and can miss the same path. These are calculated steps on ideal slabs, and no forecast of whether or where a film grows, even where the methods agree. A rule that we built on such steps called 22 of 50 published cases of selective deposition rightly (44%), where always saying “no selectivity” gets 25."], "members": [{"member": "Hf(NMe₂)₄ [tetrakis(dimethylamido)hafnium]", "r²SCAN+rVV10": -1.02, "rev-vdW-DF2": -0.86, "optB88-vdW": -1.26}, {"member": "HfCl₄ [hafnium tetrachloride]", "note": "It binds more strongly beyond a barrier to its entry.", "r²SCAN+rVV10": -0.72, "rev-vdW-DF2": -0.62, "optB88-vdW": -0.86}, {"member": "MoCl₅ [molybdenum pentachloride]", "r²SCAN+rVV10": -4.02, "rev-vdW-DF2": -3.49, "optB88-vdW": -3.46}, {"member": "MoO₂Cl₂ [dichlorodioxomolybdenum]", "r²SCAN+rVV10": -2.12, "rev-vdW-DF2": -1.66, "optB88-vdW": -1.72}, {"member": "Ru(EtCp)₂ [bis(ethylcyclopentadienyl)ruthenium]", "r²SCAN+rVV10": -1.1, "rev-vdW-DF2": -0.96, "optB88-vdW": -1.32}, {"member": "Ru(tmm)(CO)₃ [tricarbonyl(trimethylenemethane)ruthenium]", "r²SCAN+rVV10": -0.8, "rev-vdW-DF2": -0.66, "optB88-vdW": -0.92}], "agreement": {"margin": 0.1, "all methods": {"on_each_member's_sign": {"agree": 6, "disagree": 0}, "on_each_pair's_order": {"agree": 13, "disagree": 0, "too_close_to_tell": 2}}, "rev-vdW-DF2 against r²SCAN+rVV10": {"on_each_member's_sign": {"agree": 6, "disagree": 0}, "on_each_pair's_order": {"agree": 13, "disagree": 0, "too_close_to_tell": 2}, "mean_difference": 0.255, "mean_absolute_difference_as_percent_of_the_mean_size": 15.6, "mean_absolute_difference_in_changes_between_members_as_percent_of_their_mean_size": 15.2}, "optB88-vdW against r²SCAN+rVV10": {"on_each_member's_sign": {"agree": 6, "disagree": 0}, "on_each_pair's_order": {"agree": 13, "disagree": 0, "too_close_to_tell": 2}, "mean_difference": 0.04, "mean_absolute_difference_as_percent_of_the_mean_size": 17.2, "mean_absolute_difference_in_changes_between_members_as_percent_of_their_mean_size": 28.6}}}, {"quantity": "the energy of the fastest reaction's top on the full layer, from the reactants, in eV", "methods_and_checks": ["Plane-wave PAW DFT on slabs in the DFT code. Learned potentials proposed the structures, r²SCAN+rVV10 converged them, and any other method is a single point on those. Energies have no zero-point terms. Each member has the fastest of its searched reactions, by transition-state theory at 250 °C and 10 Pa, so the sort can change along the series. A product can fall back until its by-product leaves, or until a further step uses it up, which is assumed to take a second. An H atom that splits off an arriving molecule on a metal is assumed not to return. The layer is one packing in a small periodic cell, on an ideal slab, and a missing molecule repeats in every cell. A real layer has a range of gaps, and boundaries and dirt, and can spread aside to make room. A co-reactant can also change it, as by hydrolysing a silane's remaining ligands. So these numbers don't say whether a real film grows. No barrier in a layer has been checked against a measurement. Forty cases on layers were searched again, from another seed and with twice the effort. In r²SCAN+rVV10, 76 bound states moved by 0.06 eV on average (5% of the binding), and three were lower by 0.2 to 0.9 eV. 126 reactions' tops moved by 0.15 eV (13% of their mean distance from the gas's level): 12 were lower by 0.2 to 1.3 eV, and 14 higher by 0.2 to 1.0. So the fastest rate at 250 °C moved over a hundredfold on 17 of 75 faces. Both searches share their potentials and their rules for sites, and can miss the same path. These are calculated steps on ideal slabs, and no forecast of whether or where a film grows, even where the methods agree. A rule that we built on such steps called 22 of 50 published cases of selective deposition rightly (44%), where always saying “no selectivity” gets 25."], "members": [{"member": "Hf(NMe₂)₄ [tetrakis(dimethylamido)hafnium]", "note": "Hf(NMe₂)₄ → C₈H₂₃HfN₄* + H*, by C–H scission.", "r²SCAN+rVV10": -0.21, "rev-vdW-DF2": 0.05, "optB88-vdW": -0.27}, {"member": "HfCl₄ [hafnium tetrachloride]", "note": "HfCl₄ → HfCl₄*, between the inhibitors. Its top is a constrained structure, and no saddle. Somewhere on its path inhibitors have moved across the face, with no barrier calculated for that.", "r²SCAN+rVV10": -0.19, "rev-vdW-DF2": 0.09, "optB88-vdW": -0.06}, {"member": "MoCl₅ [molybdenum pentachloride]", "note": "MoCl₅ → MoCl₄* + Cl*. Somewhere on its path inhibitors have moved across the face, with no barrier calculated for that.", "r²SCAN+rVV10": -3.72, "rev-vdW-DF2": -3.15, "optB88-vdW": -3.07}, {"member": "MoO₂Cl₂ [dichlorodioxomolybdenum]", "note": "MoO₂Cl₂ → MoO₂Cl* + Cl*.", "r²SCAN+rVV10": -1.09, "rev-vdW-DF2": -0.59, "optB88-vdW": -0.78}, {"member": "Ru(EtCp)₂ [bis(ethylcyclopentadienyl)ruthenium]", "note": "Ru(EtCp)₂ → C₁₄H₁₇Ru* + H*, by C–H scission.", "r²SCAN+rVV10": -0.04, "rev-vdW-DF2": 0.1, "optB88-vdW": -0.12}, {"member": "Ru(tmm)(CO)₃ [tricarbonyl(trimethylenemethane)ruthenium]", "note": "Ru(tmm)(CO)₃ → C₇H₅O₃Ru* + H*, by C–H scission.", "r²SCAN+rVV10": 0.38, "rev-vdW-DF2": 0.56, "optB88-vdW": 0.38}], "agreement": {"margin": 0.1, "all methods": {"on_each_member's_sign": {"agree": 3, "disagree": 0, "too_close_to_tell": 3}, "on_each_pair's_order": {"agree": 12, "disagree": 0, "too_close_to_tell": 3}}, "rev-vdW-DF2 against r²SCAN+rVV10": {"on_each_member's_sign": {"agree": 3, "disagree": 0, "too_close_to_tell": 3}, "on_each_pair's_order": {"agree": 12, "disagree": 0, "too_close_to_tell": 3}, "mean_difference": 0.322, "mean_absolute_difference_as_percent_of_the_mean_size": 34.3, "mean_absolute_difference_in_changes_between_members_as_percent_of_their_mean_size": 13.2}, "optB88-vdW against r²SCAN+rVV10": {"on_each_member's_sign": {"agree": 4, "disagree": 0, "too_close_to_tell": 2}, "on_each_pair's_order": {"agree": 13, "disagree": 0, "too_close_to_tell": 2}, "mean_difference": 0.158, "mean_absolute_difference_as_percent_of_the_mean_size": 21.8, "mean_absolute_difference_in_changes_between_members_as_percent_of_their_mean_size": 20.7}}}, {"quantity": "the whole precursor's adsorption energy on the layer with one molecule missing, in eV", "methods_and_checks": ["Plane-wave PAW DFT on slabs in the DFT code. Learned potentials proposed the structures, r²SCAN+rVV10 converged them, and any other method is a single point on those. Energies have no zero-point terms. Each member has the fastest of its searched reactions, by transition-state theory at 250 °C and 10 Pa, so the sort can change along the series. A product can fall back until its by-product leaves, or until a further step uses it up, which is assumed to take a second. An H atom that splits off an arriving molecule on a metal is assumed not to return. The layer is one packing in a small periodic cell, on an ideal slab, and a missing molecule repeats in every cell. A real layer has a range of gaps, and boundaries and dirt, and can spread aside to make room. A co-reactant can also change it, as by hydrolysing a silane's remaining ligands. So these numbers don't say whether a real film grows. No barrier in a layer has been checked against a measurement. Forty cases on layers were searched again, from another seed and with twice the effort. In r²SCAN+rVV10, 76 bound states moved by 0.06 eV on average (5% of the binding), and three were lower by 0.2 to 0.9 eV. 126 reactions' tops moved by 0.15 eV (13% of their mean distance from the gas's level): 12 were lower by 0.2 to 1.3 eV, and 14 higher by 0.2 to 1.0. So the fastest rate at 250 °C moved over a hundredfold on 17 of 75 faces. Both searches share their potentials and their rules for sites, and can miss the same path. These are calculated steps on ideal slabs, and no forecast of whether or where a film grows, even where the methods agree. A rule that we built on such steps called 22 of 50 published cases of selective deposition rightly (44%), where always saying “no selectivity” gets 25."], "members": [{"member": "Hf(NMe₂)₄ [tetrakis(dimethylamido)hafnium]", "r²SCAN+rVV10": -1.27, "rev-vdW-DF2": -1.01, "optB88-vdW": -1.34}, {"member": "HfCl₄ [hafnium tetrachloride]", "r²SCAN+rVV10": -2.47, "rev-vdW-DF2": -2.03, "optB88-vdW": -2.03}, {"member": "MoCl₅ [molybdenum pentachloride]", "r²SCAN+rVV10": -4.48, "rev-vdW-DF2": -3.83, "optB88-vdW": -3.78}, {"member": "MoO₂Cl₂ [dichlorodioxomolybdenum]", "r²SCAN+rVV10": -2.78, "rev-vdW-DF2": -2.31, "optB88-vdW": -2.35}, {"member": "Ru(EtCp)₂ [bis(ethylcyclopentadienyl)ruthenium]", "r²SCAN+rVV10": -1.2, "rev-vdW-DF2": -0.95, "optB88-vdW": -1.23}, {"member": "Ru(tmm)(CO)₃ [tricarbonyl(trimethylenemethane)ruthenium]", "r²SCAN+rVV10": -3.48, "rev-vdW-DF2": -2.84, "optB88-vdW": -2.73}], "agreement": {"margin": 0.1, "all methods": {"on_each_member's_sign": {"agree": 6, "disagree": 0}, "on_each_pair's_order": {"agree": 14, "disagree": 0, "too_close_to_tell": 1}}, "rev-vdW-DF2 against r²SCAN+rVV10": {"on_each_member's_sign": {"agree": 6, "disagree": 0}, "on_each_pair's_order": {"agree": 14, "disagree": 0, "too_close_to_tell": 1}, "mean_difference": 0.452, "mean_absolute_difference_as_percent_of_the_mean_size": 17.3, "mean_absolute_difference_in_changes_between_members_as_percent_of_their_mean_size": 13.6}, "optB88-vdW against r²SCAN+rVV10": {"on_each_member's_sign": {"agree": 6, "disagree": 0}, "on_each_pair's_order": {"agree": 14, "disagree": 0, "too_close_to_tell": 1}, "mean_difference": 0.37, "mean_absolute_difference_as_percent_of_the_mean_size": 15.4, "mean_absolute_difference_in_changes_between_members_as_percent_of_their_mean_size": 27.0}}}, {"quantity": "the energy of the fastest reaction's top on the layer with one molecule missing, from the reactants, in eV", "methods_and_checks": ["Plane-wave PAW DFT on slabs in the DFT code. Learned potentials proposed the structures, r²SCAN+rVV10 converged them, and any other method is a single point on those. Energies have no zero-point terms. Each member has the fastest of its searched reactions, by transition-state theory at 250 °C and 10 Pa, so the sort can change along the series. A product can fall back until its by-product leaves, or until a further step uses it up, which is assumed to take a second. An H atom that splits off an arriving molecule on a metal is assumed not to return. The layer is one packing in a small periodic cell, on an ideal slab, and a missing molecule repeats in every cell. A real layer has a range of gaps, and boundaries and dirt, and can spread aside to make room. A co-reactant can also change it, as by hydrolysing a silane's remaining ligands. So these numbers don't say whether a real film grows. No barrier in a layer has been checked against a measurement. Forty cases on layers were searched again, from another seed and with twice the effort. In r²SCAN+rVV10, 76 bound states moved by 0.06 eV on average (5% of the binding), and three were lower by 0.2 to 0.9 eV. 126 reactions' tops moved by 0.15 eV (13% of their mean distance from the gas's level): 12 were lower by 0.2 to 1.3 eV, and 14 higher by 0.2 to 1.0. So the fastest rate at 250 °C moved over a hundredfold on 17 of 75 faces. Both searches share their potentials and their rules for sites, and can miss the same path. These are calculated steps on ideal slabs, and no forecast of whether or where a film grows, even where the methods agree. A rule that we built on such steps called 22 of 50 published cases of selective deposition rightly (44%), where always saying “no selectivity” gets 25."], "members": [{"member": "Hf(NMe₂)₄ [tetrakis(dimethylamido)hafnium]", "note": "Hf(NMe₂)₄ → C₈H₂₃HfN₄* + H*, by C–H scission.", "r²SCAN+rVV10": -0.81, "rev-vdW-DF2": -0.58, "optB88-vdW": -0.83}, {"member": "HfCl₄ [hafnium tetrachloride]", "note": "HfCl₄ → HfCl₃* + Cl*.", "r²SCAN+rVV10": -2.2, "rev-vdW-DF2": -1.77, "optB88-vdW": -1.81}, {"member": "MoCl₅ [molybdenum pentachloride]", "note": "MoCl₅ → MoCl₄* + Cl*.", "r²SCAN+rVV10": -4.46, "rev-vdW-DF2": -3.81, "optB88-vdW": -3.76}, {"member": "MoO₂Cl₂ [dichlorodioxomolybdenum]", "note": "MoO₂Cl₂ → MoO₂Cl* + Cl*. It's taken to have no barrier, which DFT didn't test."}, {"member": "Ru(EtCp)₂ [bis(ethylcyclopentadienyl)ruthenium]", "note": "Ru(EtCp)₂ → C₁₄H₁₇Ru* + H*, by C–H scission.", "r²SCAN+rVV10": -0.52, "rev-vdW-DF2": -0.28, "optB88-vdW": -0.36}, {"member": "Ru(tmm)(CO)₃ [tricarbonyl(trimethylenemethane)ruthenium]", "note": "Ru(tmm)(CO)₃ → C₇H₅O₃Ru* + H*, by C–H scission.", "r²SCAN+rVV10": -2.91, "rev-vdW-DF2": -2.38, "optB88-vdW": -2.24}], "agreement": {"margin": 0.1, "all methods": {"on_each_member's_sign": {"agree": 5, "disagree": 0}, "on_each_pair's_order": {"agree": 10, "disagree": 0}}, "rev-vdW-DF2 against r²SCAN+rVV10": {"on_each_member's_sign": {"agree": 5, "disagree": 0}, "on_each_pair's_order": {"agree": 10, "disagree": 0}, "mean_difference": 0.416, "mean_absolute_difference_as_percent_of_the_mean_size": 19.1, "mean_absolute_difference_in_changes_between_members_as_percent_of_their_mean_size": 11.3}, "optB88-vdW against r²SCAN+rVV10": {"on_each_member's_sign": {"agree": 5, "disagree": 0}, "on_each_pair's_order": {"agree": 10, "disagree": 0}, "mean_difference": 0.38, "mean_absolute_difference_as_percent_of_the_mean_size": 17.8, "mean_absolute_difference_in_changes_between_members_as_percent_of_their_mean_size": 19.5}}}]}